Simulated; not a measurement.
{"series": "Adsorption of H on anatase TiO₂(001)", "what_changes": "how the surface is ended", "about": "These values are gathered from the members' own records, and the series may have further members that aren't given here. A pair of members is compared in the methods that have both. The methods disagree on it if two put it in opposite orders, each by more than any stated margin, and it's otherwise too close to tell if one is within that margin. Signs are counted likewise. A percentage is null where the mean size is within the margin. Agreement between methods doesn't show that they're right.", "quantities": [{"quantity": "adsorption energy, in eV", "methods_and_checks": ["Plane-wave PAW DFT, with one adsorbate in a periodic slab's cell. A learned potential proposed the poses, r²SCAN+rVV10 relaxed the best, and the other functionals took its lowest structure, which they relaxed again on metals and left as it was elsewhere, so another form may be lower in them. Each value is for the lowest structure found in which the adsorbate stays whole, counted from the clean slab and the free adsorbate, and is negative for binding. A member that reacted in every start, or in effect in its lowest structure, is missing. Reactions weren't searched for and no barrier was calculated, so a member with no remark on a lower product may be only metastable too. Members can also differ in their cell, as each one's coverage shows, and unlike surfaces in their slab's thickness and in how fully they're ended."], "members": [{"member": "bare anatase TiO₂(001)", "note": "0.8 per nm²; H bonded to the surface's O at 0.97 Å; counted from a metastable form of the clean slab; this state may have a partly filled band, so its energy may depend more than usual on the coverage; its class is unchecked against measurements; its own record has a doubt", "r²SCAN+rVV10": -2.88, "rev-vdW-DF2": -2.9, "RPBE-D3": -2.7, "HSE06-D3": -2.62}, {"member": "fluorinated anatase TiO₂(001), with 4.7 terminal F per nm²", "note": "0.8 per nm²; H bonded to the surface's O at 0.97 Å; this state may have a partly filled band, so its energy may depend more than usual on the coverage; its class is unchecked against measurements; its own record has a doubt", "r²SCAN+rVV10": -2.03, "rev-vdW-DF2": -2.09, "RPBE-D3": -1.93, "HSE06-D3": -1.69}, {"member": "hydroxylated anatase TiO₂(001), with 4.7 terminal OH per nm²", "note": "0.8 per nm²; H bonded to the surface's O at 0.98 Å; this state may have a partly filled band, so its energy may depend more than usual on the coverage; its class is unchecked against measurements; its own record has a doubt", "r²SCAN+rVV10": -2.44, "rev-vdW-DF2": -2.53, "RPBE-D3": -2.36, "HSE06-D3": -2.2}], "agreement": {"margin": 0.05, "all methods": {"on_each_member's_sign": {"agree": 3, "disagree": 0}, "on_each_pair's_order": {"agree": 3, "disagree": 0}}, "rev-vdW-DF2 against r²SCAN+rVV10": {"on_each_member's_sign": {"agree": 3, "disagree": 0}, "on_each_pair's_order": {"agree": 3, "disagree": 0}, "mean_difference": -0.0567, "mean_absolute_difference_as_percent_of_the_mean_size": 2.3, "mean_absolute_difference_in_changes_between_members_as_percent_of_their_mean_size": 8.2}, "RPBE-D3 against r²SCAN+rVV10": {"on_each_member's_sign": {"agree": 3, "disagree": 0}, "on_each_pair's_order": {"agree": 3, "disagree": 0}, "mean_difference": 0.12, "mean_absolute_difference_as_percent_of_the_mean_size": 4.9, "mean_absolute_difference_in_changes_between_members_as_percent_of_their_mean_size": 11.8}, "HSE06-D3 against r²SCAN+rVV10": {"on_each_member's_sign": {"agree": 3, "disagree": 0}, "on_each_pair's_order": {"agree": 3, "disagree": 0}, "mean_difference": 0.28, "mean_absolute_difference_as_percent_of_the_mean_size": 11.4, "mean_absolute_difference_in_changes_between_members_as_percent_of_their_mean_size": 11.8}}}]}